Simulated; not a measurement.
{"formula": "SrPdIn2Si", "space_group": "I4mm", "property": "Bader charges", "method": {"name": "r²SCAN, with Bader's analysis of the density", "program": "our DFT code", "known_error": "In our tests on over 100 crystals, our DFT code's and VASP's mean charges of an element differed by 0.01 e in the median, and by about 0.3 e at most, in perchlorates, where our DFT code's match a calculation with all the electrons."}, "notes": ["A Bader charge is not an oxidation state: in a salt it's usually smaller, and in an alloy it also counts how the atoms share the space.", "Our own script averages the atoms' charges, and gives any maximum of the density on a bond between two like atoms of a non-metal or metalloid to those atoms.", "Electrons between the atoms, as in an electride, count as an atom's unless the density has a maximum there."], "values": {"mean_charges_e": {"Sr": 1.41, "Pd": -1.05, "In": 0.17, "Si": -0.7}, "mean_basin_volumes_Å3": {"Sr": 19.4, "Pd": 24.9, "In": 22.9, "Si": 24.9}}, "structure": {"cell": {"a": 4.449, "c": 11.624}, "sites": [["Sr", "2a", 0, 0, 0], ["Pd", "2a", 0, 0, 0.3873], ["In", "4b", 0, 0.5, 0.249], ["Si", "2a", 0, 0, 0.5917]], "relaxed_in": "r²SCAN", "starting_structure": "a guess, made by putting other elements into a known structure and scaling its cell"}, "ground_state": {"method": "r²SCAN", "program": "our DFT code", "energy_above_hull_meV_per_atom": 21, "magnetic_order": "none"}, "run_times": {"this_property": ["Our DFT code, r²SCAN single point with Bader charges (5 atoms, 864 k-points): 20 s on 4 vCPUs (AMD EPYC)."]}}